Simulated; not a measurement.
{"series": "Wet etching by H₂PO₄⁻, with 3 further water molecules: SiF₃ bound to N", "what_changes": "the group that leaves", "about": "These values are gathered from the members' own records, and the series may have further members that aren't given here. A pair of members is compared in the methods that have both. The methods disagree on it if two put it in opposite orders, each by more than any stated margin, and it's otherwise too close to tell if one is within that margin. Signs are counted likewise. A percentage is null where the mean size is within the margin. Agreement between methods doesn't show that they're right.", "quantities": [{"quantity": "the free-energy barrier at 25 °C, in kJ/mol, as the largest rise from the separate reactants, their complex or an intermediate", "methods_and_checks": ["Each cluster is a free molecule, whose name gives the bond that breaks after a dash, or as atoms 1 and 2 of its SMILES, and one step's rate isn't a film's etch rate. The functionals' values are def2-TZVPD single points by PySCF 2.15.1, in SMD water unless another continuum is named, on B3LYP-D4's structures, which a learned potential proposed, and with B3LYP-D4's vibrations. Any CCSD(T) is Psi4 1.11's DLPNO, with MP2's correction to the basis limit and ωB97M-V's solvation. The separate reactants are the cluster alone, and the etchant with its waters, each at 1 mol/L but for water, which is pure. Every method's barrier is along the path whose top is the lowest found by ωB97M-V, though it may start from a minimum beside that path, and every method's highest free energy is on that same path, which needn't be the lowest by the other methods. These calculations missed their check against measurements. ωB97M-V's barriers are 13 kJ/mol (17%) off on average for molecules in water, and order 49 of 53 clearly different pairs rightly, but its differences are about as far off as the measured ones are large. Against films' etch rates it's 27 kJ/mol (30%) off for Si, Ge and their compounds, and 44 (54%) too low for metals' oxides. It orders only 24 of 35 clear pairs of films rightly, and wrongly makes nitride faster than silica in dilute HF, and Ge slower than Si in H₂O₂."], "members": [{"member": "SiF₃–NHSiH₃", "note": "Associative.", "ωB97M-V": 39.2, "PBE0-D3(BJ)": 37.8, "r²SCAN-D4": 34.7, "LC-ωPBE-D3(BJ)": 41.4, "ωB97M-V in C-PCM": 48.7}, {"member": "SiF₃–N(SiH₃)₂", "note": "Associative. Its record lists a doubt.", "ωB97M-V": 34.1, "PBE0-D3(BJ)": 40.5, "r²SCAN-D4": 35.8, "LC-ωPBE-D3(BJ)": 35.3}]}, {"quantity": "the path's highest free energy above the separate reactants at 25 °C, in kJ/mol", "methods_and_checks": ["Each cluster is a free molecule, whose name gives the bond that breaks after a dash, or as atoms 1 and 2 of its SMILES, and one step's rate isn't a film's etch rate. The functionals' values are def2-TZVPD single points by PySCF 2.15.1, in SMD water unless another continuum is named, on B3LYP-D4's structures, which a learned potential proposed, and with B3LYP-D4's vibrations. Any CCSD(T) is Psi4 1.11's DLPNO, with MP2's correction to the basis limit and ωB97M-V's solvation. The separate reactants are the cluster alone, and the etchant with its waters, each at 1 mol/L but for water, which is pure. Every method's barrier is along the path whose top is the lowest found by ωB97M-V, though it may start from a minimum beside that path, and every method's highest free energy is on that same path, which needn't be the lowest by the other methods. These calculations missed their check against measurements. ωB97M-V's barriers are 13 kJ/mol (17%) off on average for molecules in water, and order 49 of 53 clearly different pairs rightly, but its differences are about as far off as the measured ones are large. Against films' etch rates it's 27 kJ/mol (30%) off for Si, Ge and their compounds, and 44 (54%) too low for metals' oxides. It orders only 24 of 35 clear pairs of films rightly, and wrongly makes nitride faster than silica in dilute HF, and Ge slower than Si in H₂O₂."], "members": [{"member": "SiF₃–NHSiH₃", "ωB97M-V": 22.8, "PBE0-D3(BJ)": 22.0, "r²SCAN-D4": 20.7, "LC-ωPBE-D3(BJ)": 22.8, "ωB97M-V in C-PCM": 26.5}, {"member": "SiF₃–N(SiH₃)₂", "ωB97M-V": 34.1, "PBE0-D3(BJ)": 40.5, "r²SCAN-D4": 34.7, "LC-ωPBE-D3(BJ)": 35.3}]}]}